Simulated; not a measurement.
{"material": "amorphous Si₅₉Al₄₁ oxynitride with 17% N", "family": "silicate, aluminate and oxynitride glasses", "design": {"Al": 41, "Mg": 0, "Sr": 0, "La": 0, "Y": 0, "Sc": 0, "Ta": 0, "Ti": 0, "nitrogen": 17}, "nominal_atomic_percent": {"Si": 22.23, "Al": 15.45, "O": 51.73, "N": 10.6}, "method": "One small cell of this glass, which a learned potential quenched from the melt. r²SCAN in the DFT code relaxed the atoms without spin, in a cell whose volume the potential had set, and HSE06 was run on the result. A gap lies between a cell's highest filled and lowest empty levels at Γ, so tail and defect states count. The formation energy is from the elements' crystals and O₂ and N₂ molecules, with no correction. The quench is many orders of magnitude faster than any real melt's, and the glass has no hydrogen or pores, so a deposited film may be denser or lighter. This composition may crystallise, unmix or lose nitrogen when it is really melted.", "check_against_measurements": "None of these values has been checked against measurements.", "atoms_in_the_cell": {"Al": 12, "N": 8, "O": 42, "Si": 18}, "shows_crystalline_order": false, "formation_energy_ev_per_atom": -2.614, "r2scan_gap_ev": 3.92, "hse06_gap_ev": 4.924, "relaxation": {"converged": true, "steps": 6, "energy_change_ev": -0.075, "largest_force_left_ev_per_angstrom": 0.022}, "structure_from_the_learned_potential": {"cubic_cell_side_angstrom": 10.085, "positions_angstrom": {"Al": [[8.588, 8.047, 7.156], [9.468, 0.053, 4.589], [1.671, 0.579, 8.164], [4.729, 9.589, 1.773], [7.828, 5.146, 1.877], [4.384, 5.276, 7.679], [4.849, 3.922, 1.81], [8.235, 0.939, 7.019], [0.484, 5.916, 5.817], [2.791, 7.708, 0.955], [2.332, 5.815, 3.074], [6.832, 3.33, 6.436]], "N": [[4.779, 9.358, 6.54], [2.154, 8.89, 7.828], [9.17, 5.903, 0.753], [8.718, 8.974, 0.968], [1.653, 6.773, 9.979], [0.644, 0.288, 9.654], [9.513, 7.729, 8.679], [3.619, 0.086, 3.271]], "O": [[2.399, 2.714, 3.732], [0.353, 4.206, 6.545], [6.083, 5.301, 1.335], [4.992, 1.643, 8.026], [6.912, 7.811, 7.481], [2.889, 4.385, 7.589], [3.749, 5.101, 2.473], [9.514, 1.632, 5.531], [8.804, 9.512, 6.17], [7.643, 3.433, 2.19], [0.917, 9.721, 3.88], [6.411, 7.473, 5.021], [0.79, 4.246, 9.244], [4.634, 3.135, 0.22], [7.012, 7.235, 10.073], [2.958, 1.236, 9.348], [4.767, 5.968, 9.218], [1.313, 4.622, 1.788], [2.381, 7.632, 2.725], [9.993, 2.709, 2.919], [4.121, 1.696, 5.448], [1.33, 2.161, 7.526], [2.679, 8.299, 5.154], [1.284, 5.636, 4.373], [5.653, 4.413, 6.914], [1.859, 2.008, 1.376], [8.075, 3.895, 5.28], [8.396, 0.746, 3.115], [6.309, 9.244, 2.449], [8.495, 8.542, 3.755], [6.631, 1.431, 6.181], [5.157, 0.543, 0.432], [4.59, 7.722, 1.026], [8.975, 6.855, 5.722], [7.902, 6.033, 3.35], [8.349, 2.753, 7.422], [8.715, 1.582, 0.753], [4.879, 2.553, 2.956], [8.227, 0.26, 8.609], [4.304, 6.997, 6.786], [1.3, 6.583, 7.167], [2.762, 9.461, 0.973]], "Si": [[1.955, 0.683, 0.496], [3.284, 8.424, 6.64], [3.783, 1.739, 3.818], [5.597, 6.559, 0.344], [9.253, 3.144, 6.062], [8.645, 7.423, 0.069], [7.906, 7.132, 4.447], [4.561, 1.703, 9.606], [1.409, 3.055, 2.495], [1.467, 3.735, 7.828], [8.617, 2.187, 2.229], [1.138, 7.539, 8.466], [2.389, 9.056, 3.738], [7.87, 9.34, 2.408], [0.67, 5.394, 0.342], [5.729, 7.91, 6.442], [5.069, 0.962, 6.544], [9.084, 0.234, 9.974]]}}, "structure_relaxed_by_dft": {"cubic_cell_side_angstrom": 10.085, "positions_angstrom": {"Al": [[8.556, 8.052, 7.184], [9.469, 0.042, 4.591], [1.689, 0.581, 8.165], [4.747, 9.594, 1.767], [7.823, 5.138, 1.878], [4.409, 5.27, 7.686], [4.843, 3.923, 1.791], [8.22, 0.94, 7.037], [0.461, 5.915, 5.813], [2.8, 7.699, 0.952], [2.337, 5.805, 3.094], [6.866, 3.352, 6.443]], "N": [[4.772, 9.375, 6.517], [2.152, 8.881, 7.82], [9.189, 5.891, 0.768], [8.731, 8.976, 0.978], [1.667, 6.759, 9.964], [0.624, 0.312, 9.631], [9.509, 7.716, 8.686], [3.621, 0.081, 3.27]], "O": [[2.393, 2.721, 3.735], [0.369, 4.196, 6.536], [6.084, 5.295, 1.321], [4.954, 1.642, 8.017], [6.878, 7.821, 7.504], [2.915, 4.383, 7.583], [3.746, 5.113, 2.461], [9.542, 1.613, 5.545], [8.786, 9.515, 6.186], [7.621, 3.425, 2.2], [0.922, 9.722, 3.888], [6.413, 7.503, 5.023], [0.804, 4.232, 9.229], [4.605, 3.141, 0.201], [7.034, 7.246, 0.02], [2.941, 1.22, 9.364], [4.777, 5.993, 9.214], [1.333, 4.599, 1.773], [2.372, 7.615, 2.725], [9.976, 2.742, 2.915], [4.127, 1.718, 5.432], [1.371, 2.153, 7.501], [2.658, 8.298, 5.156], [1.238, 5.629, 4.354], [5.696, 4.443, 6.915], [1.843, 1.955, 1.41], [8.109, 3.883, 5.275], [8.391, 0.758, 3.125], [6.322, 9.252, 2.463], [8.51, 8.55, 3.757], [6.629, 1.45, 6.195], [5.163, 0.553, 0.432], [4.597, 7.725, 1.037], [8.949, 6.858, 5.736], [7.888, 6.056, 3.338], [8.369, 2.74, 7.42], [8.704, 1.581, 0.755], [4.867, 2.554, 2.938], [8.197, 0.243, 8.619], [4.31, 7.015, 6.772], [1.281, 6.575, 7.16], [2.738, 9.443, 0.975]], "Si": [[1.937, 0.663, 0.496], [3.289, 8.427, 6.627], [3.78, 1.738, 3.801], [5.607, 6.569, 0.348], [9.277, 3.122, 6.068], [8.663, 7.42, 0.094], [7.899, 7.146, 4.448], [4.543, 1.696, 9.601], [1.407, 3.04, 2.496], [1.495, 3.733, 7.819], [8.612, 2.192, 2.231], [1.13, 7.531, 8.463], [2.388, 9.053, 3.731], [7.882, 9.349, 2.415], [0.691, 5.373, 0.339], [5.726, 7.935, 6.439], [5.065, 0.982, 6.53], [9.07, 0.234, 9.976]]}}, "run_times": ["a learned potential's quench at 7 K/ps in LAMMPS, 4 melts to a run, 4 runs (398 to 401 atoms): 3,832 to 6,071 s each on 4 vCPUs (AMD EPYC).", "a learned potential's quench of 6 small cells in LAMMPS (77 atoms): 276 s on 4 vCPUs (AMD EPYC).", "r²SCAN relaxation, 6 runs (77 to 82 atoms): 18 to 38 s each on 16 vCPUs (AMD EPYC).", "r²SCAN single point, 6 runs (77 to 82 atoms): 6 to 13 s each on 16 vCPUs (AMD EPYC, Intel Xeon).", "HSE06 single point, 6 runs (77 to 82 atoms): 19 to 54 s each on 16 vCPUs (AMD EPYC, Intel Xeon)."]}